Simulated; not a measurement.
{"material": "I4mm BaSrTi₂O₆(100) [perovskite (110)] on F-43m AlP(110)", "family": "junctions of semiconductors and insulators", "design": {"substrate": "AlP", "film": "BaSrTi2O6", "fit": 1}, "method": "One abrupt interface between two stoichiometric slabs in vacuum, at 0 K, with the film strained to the substrate. Indices are on the axes of each space group's standard setting. Each crystal was relaxed beforehand in r²SCAN+rVV10 in VASP. The learned potential PET-MAD ranked its faces and endings, and with D3 chose the arrangement, and but for magnetic metals and some other magnets set the film's thinning and inner displacements and each slab's far face, which DFT holds as they are. r²SCAN+rVV10 in our DFT code (PAW, 480 eV, dipole correction) relaxed up to 6 Å on each side of the interface, and the same atoms of each slab alone, for up to three pairs of endings. The values are those of the pair with the highest work of separation less the cost of its two cuts, which is the potential's less what the bare slabs gain in DFT. Band edges are those of the unstrained bulk crystals in HSE06, plus any spin–orbit shift from r²SCAN in VASP, lined up by the atoms' potentials in each slab's middle, and followed to the interface along any field there.", "check_against_measurements": {"summary": "The valence offsets were compared with published measurements on 103 pairs, whatever face was measured, and the conduction offsets on 40, many of them derived from measured gaps. They were 0.91 and 0.93 eV off (root mean square). Half of the valence offsets were within 0.38 eV, but 19 missed by over 1 eV, and the worst by 3.9 eV. Sorted afterwards, those with a face that is said to be made neutral by a partly filled plane, or with a warning of a field, did no better than predicting no change, and those with a gap of over 6 eV were about 1.2 eV off. The work and the dipole are unchecked. About a fifth of the library was added after this comparison: most of its magnets, ordered alloys and semimetals, every crystal of over 24 atoms, and those with Pr, Nd or a noble gas.", "properties": {"valence offset": {"bar": "missed, with a mean error in a change of 0.92 eV, against a bar of 0.35 and 1.76 for predicting no change", "least_change_taken_as_resolved": "0.95 eV"}, "conduction offset": {"bar": "missed, with a mean error in a change of 0.70 eV, against a bar of 0.35 and 1.42 for predicting no change", "least_change_taken_as_resolved": "0.95 eV"}}}, "known_limit": "Our DFT code often warns that a k-mesh, which is shifted off Γ, lacks the crystal's symmetry. For 107 bulk crystals with that warning, the HSE06 gaps were within 0.1 eV of VASP's. Its effect on the slabs is untested.", "warnings": ["BaSrTi₂O₆ is a small ordered cell, which stands for a crystal whose mixed atoms are usually disordered. Its gap and band edges may differ from a random one's by a few tenths of an eV.", "Nothing tests how far the two crystals would react in time, or whether this interface could be grown. Other faces, endings or oxygen contents can give very different values."], "caution": "Some of these results are doubtful; see the notes after them.", "substrate": {"formula": "AlP", "space_group": "F-43m", "lattice_lengths_A": [5.464, 5.464, 5.464], "face": "(110)", "cells_in_the_ending": 1, "outer_planes_before_relaxing": "AlP, AlP at 1.9 Å", "on_the_relaxed_bare_face": "each element's outermost atom lies at a depth of 0.0 Å for P and 0.6 Å for Al", "hse06_gap_eV": 2.27, "r2scan_rvv10_gap_without_spin_orbit_coupling_eV": 1.86, "spin_orbit_coupling_included": false, "bare_ionisation_energy_eV": 6.29, "bare_electron_affinity_eV": 4.02}, "film": {"formula": "BaSrTi2O6", "space_group": "I4mm", "lattice_lengths_A": [5.577, 5.577, 7.928], "face": "(100)", "cells_in_the_ending": 1, "outer_planes_before_relaxing": "O₂, BaSrTi₂O₂ at 1.4 Å, O₄ at 2.8 Å (the cut goes through a plane of O₄, and leaves it partly filled, with O₂)", "on_the_relaxed_bare_face": "each element's outermost atom lies at a depth of 0.0 Å for O, 0.8 Å for Ba, 1.1 Å for Ti and 1.3 Å for Sr", "note": "The lattice lengths are the unstrained crystal's, and the bare levels the strained film's.", "hse06_gap_eV": 3.31, "r2scan_rvv10_gap_without_spin_orbit_coupling_eV": 2.23, "spin_orbit_coupling_included": true, "bare_ionisation_energy_eV": 6.75, "bare_electron_affinity_eV": 3.44}, "fit": "1 cell of BaSrTi₂O₆(100) on 2 of AlP(110), with [010] along [001], in 42.2 Å² and 110 atoms; the film is strained by −2.0% and −2.5% in the plane and +1.8% along its normal", "values": {"valence_offset_eV": -2.71, "conduction_offset_eV": -1.67, "work_of_separation_J_per_m2": 1.59, "shortest_distance_across_A": 1.82, "interface_dipole_eV": -2.25, "alignment": "staggered (type II), with the lower conduction edge in BaSrTi₂O₆ and the higher valence edge in AlP"}, "standard_errors": {"valence_offset_eV": 0.2, "conduction_offset_eV": 0.2, "interface_dipole_eV": 0.2}, "definitions": {"valence_offset_eV": "The film's valence edge less the substrate's.", "conduction_offset_eV": "The film's conduction edge less the substrate's.", "work_of_separation_J_per_m2": "The energy to part the interface into two relaxed slabs, with the film still strained.", "shortest_distance_across_A": "The shortest distance between an atom of the substrate and one of the film.", "interface_dipole_eV": "How far joining raises the film's levels against the substrate's, from where a common vacuum level puts them.", "standard_errors": "Rough allowances for tied endings, a field in a slab, charge in r²SCAN's bands or a semimetal's gap on the k-mesh. They aren't statistical, and leave out the method's own error."}, "search": ["the learned potential PET-MAD, with D3's dispersion, relaxed 32 placings, and has a work of separation of 1.72 J/m² for this one", "AlP ends, before relaxing and in one cell of its face, in AlP, AlP at 1.9 Å", "BaSrTi₂O₆ ends, before relaxing and in one cell of its face, in O₂, BaSrTi₂O₂ at 1.4 Å, O₄ at 2.8 Å (the cut goes through a plane of O₄, and leaves it partly filled, with O₂)", "BaSrTi₂O₆'s indices are on its ordered cell's axes, and its (100) is the (110) face of its parent perovskite"], "other_endings": [], "bonding": "shortest distance across 1.82 Å (O–Al, the film's atom first); contacts within 1.17 times their covalent radii and 0.7 Å of both atoms' shortest: O–Al 4.7 per nm² at 1.82 Å, Sr–P 2.4 per nm² at 2.98 Å, Ba–P 2.4 per nm² at 3.00 Å", "structure": {"cell_A": [[0.0, 5.464, 0.0], [-7.727, 0.0, 0.0], [0.0, 0.0, 51.84]], "symbols": "Al P Al P Al P Al P Al P Al P Al P Al P Al P Al P Al P Al P Al P Al P Al P Al P Al P Al P Al P Al P O O Ba Sr Ti Ti O O O O O O Ba Sr Ti Ti O O O O O O Ba Sr Ti Ti O O O O O O Ba Sr Ti Ti O O O O O O Ba Sr Ti Ti O O O O O O Ba Sr Ti Ti O O O O O O Ba Sr Ti Ti O O O O", "substrate_atoms": 40, "positions_from_the_learned_potential_A": [[-1.94, 2.33, 7.24], [-3.87, 1.22, 6.64], [-3.86, 0.0, 8.66], [-1.93, 4.1, 8.75], [-1.93, 2.72, 10.69], [-3.86, 1.34, 10.65], [-3.86, 0.0, 12.6], [-1.93, 4.1, 12.6], [-1.93, 2.73, 14.53], [-3.86, 1.37, 14.53], [-3.86, 0.0, 16.46], [-1.93, 4.1, 16.46], [-1.93, 2.73, 18.39], [-3.86, 1.37, 18.39], [-3.86, 5.46, 20.34], [-1.93, 4.09, 20.31], [-1.93, 2.74, 22.29], [-3.86, 1.38, 22.25], [-3.85, 5.38, 24.11], [-1.94, 4.01, 24.21], [-5.8, 2.33, 7.24], [-0.0, 1.22, 6.64], [-0.0, 0.0, 8.66], [-5.8, 4.1, 8.75], [-5.79, 2.72, 10.69], [-7.73, 1.34, 10.65], [0.0, 0.0, 12.6], [-5.8, 4.1, 12.6], [-5.8, 2.73, 14.53], [0.0, 1.37, 14.53], [0.0, 0.0, 16.46], [-5.8, 4.1, 16.46], [-5.8, 2.73, 18.39], [0.0, 1.37, 18.39], [-0.0, 5.46, 20.34], [-5.8, 4.09, 20.3], [-5.79, 2.73, 22.25], [-0.01, 1.38, 22.24], [-0.03, 5.38, 24.11], [-5.8, 4.05, 24.12], [-3.71, 0.46, 45.19], [-0.14, 3.54, 45.2], [-5.8, 4.75, 44.32], [-1.92, 4.74, 43.98], [-0.01, 2.26, 44.01], [-3.85, 1.75, 44.01], [-5.79, 2.01, 44.22], [-1.94, 2.03, 44.0], [-7.63, 3.29, 42.52], [-7.71, 0.52, 42.78], [-3.95, 0.74, 42.52], [-3.9, 3.51, 42.76], [-1.93, 2.01, 41.21], [-5.79, 2.01, 41.19], [-3.89, 4.67, 41.27], [-7.7, 4.77, 41.25], [-1.93, 4.75, 41.28], [-5.8, 4.78, 41.2], [-3.86, 0.67, 39.81], [-3.88, 3.4, 39.84], [-7.73, 3.4, 39.84], [-0.01, 0.67, 39.8], [-5.79, 4.73, 38.41], [-1.92, 4.72, 38.41], [-7.72, 1.95, 38.42], [-3.85, 1.95, 38.42], [-5.8, 2.04, 38.4], [-1.94, 2.07, 38.4], [-0.0, 3.4, 36.97], [-0.01, 0.67, 37.0], [-3.86, 0.67, 37.0], [-3.87, 3.4, 36.97], [-1.93, 1.99, 35.57], [-5.79, 1.98, 35.58], [-3.85, 4.69, 35.58], [-7.71, 4.69, 35.58], [-1.94, 4.77, 35.56], [-5.8, 4.8, 35.56], [-3.86, 0.67, 34.13], [-3.88, 3.4, 34.16], [-7.73, 3.4, 34.16], [-0.01, 0.67, 34.13], [-5.79, 4.73, 32.73], [-1.92, 4.72, 32.74], [-7.72, 1.95, 32.74], [-3.85, 1.95, 32.74], [-5.8, 2.04, 32.72], [-1.94, 2.07, 32.72], [-7.71, 3.39, 31.25], [-0.0, 0.66, 31.31], [-3.86, 0.67, 31.31], [-3.88, 3.39, 31.25], [-1.93, 2.02, 29.92], [-5.79, 2.0, 29.92], [-3.87, 4.69, 29.92], [-7.72, 4.69, 29.92], [-1.93, 4.79, 29.9], [-5.79, 4.8, 29.87], [-3.86, 0.74, 28.49], [-3.84, 3.52, 28.39], [-0.03, 3.52, 28.39], [-7.73, 0.74, 28.5], [-5.79, 4.79, 27.05], [-1.93, 4.79, 27.12], [-7.73, 1.92, 27.13], [-3.84, 1.92, 27.13], [-5.8, 2.13, 27.14], [-1.93, 2.17, 27.12], [-0.05, 0.72, 25.74], [-3.82, 0.72, 25.73]], "relaxed_positions_A": [[-1.94, 2.33, 7.24], [-3.87, 1.22, 6.64], [-3.86, 0.0, 8.66], [-1.93, 4.1, 8.75], [-1.93, 2.72, 10.69], [-3.86, 1.34, 10.65], [-3.86, 0.0, 12.6], [-1.93, 4.1, 12.6], [-1.93, 2.73, 14.53], [-3.86, 1.37, 14.53], [-3.86, 0.0, 16.46], [-1.93, 4.1, 16.46], [-1.93, 2.73, 18.39], [-3.86, 1.37, 18.39], [-3.86, 5.46, 20.34], [-1.93, 4.09, 20.33], [-1.93, 2.74, 22.29], [-3.86, 1.38, 22.26], [-3.83, 5.39, 24.13], [-1.93, 3.99, 24.26], [-5.8, 2.33, 7.24], [-0.0, 1.22, 6.64], [-0.0, 0.0, 8.66], [-5.8, 4.1, 8.75], [-5.79, 2.72, 10.69], [-7.73, 1.34, 10.65], [0.0, 0.0, 12.6], [-5.8, 4.1, 12.6], [-5.8, 2.73, 14.53], [0.0, 1.37, 14.53], [0.0, 0.0, 16.46], [-5.8, 4.1, 16.46], [-5.8, 2.73, 18.39], [0.0, 1.37, 18.39], [-0.0, 5.46, 20.34], [-5.8, 4.1, 20.31], [-5.8, 2.73, 22.24], [-0.01, 1.38, 22.26], [-0.03, 5.39, 24.13], [-5.8, 4.05, 24.15], [-3.71, 0.47, 45.2], [-0.14, 3.55, 45.21], [-5.8, 4.76, 44.32], [-1.92, 4.75, 43.99], [-0.01, 2.27, 44.02], [-3.85, 1.77, 44.02], [-5.79, 2.03, 44.22], [-1.94, 2.04, 44.0], [-7.63, 3.31, 42.53], [-7.71, 0.53, 42.79], [-3.94, 0.76, 42.53], [-3.9, 3.53, 42.77], [-1.93, 2.03, 41.22], [-5.79, 2.02, 41.2], [-3.88, 4.68, 41.27], [-7.7, 4.79, 41.26], [-1.93, 4.77, 41.28], [-5.8, 4.8, 41.21], [-3.86, 0.68, 39.81], [-3.87, 3.41, 39.84], [-7.72, 3.41, 39.84], [-0.01, 0.68, 39.81], [-5.79, 4.74, 38.42], [-1.92, 4.73, 38.42], [-7.71, 1.97, 38.42], [-3.85, 1.97, 38.42], [-5.8, 2.05, 38.41], [-1.93, 2.09, 38.41], [0.0, 3.42, 36.97], [-0.01, 0.68, 37.01], [-3.86, 0.68, 37.01], [-3.87, 3.41, 36.97], [-1.93, 2.01, 35.58], [-5.78, 2.0, 35.58], [-3.85, 4.7, 35.58], [-7.71, 4.7, 35.58], [-1.93, 4.78, 35.57], [-5.8, 4.82, 35.57], [-3.86, 0.68, 34.14], [-3.87, 3.41, 34.17], [-7.72, 3.41, 34.17], [-0.01, 0.68, 34.13], [-5.79, 4.74, 32.74], [-1.92, 4.73, 32.74], [-7.71, 1.97, 32.75], [-3.85, 1.97, 32.75], [-5.8, 2.05, 32.73], [-1.93, 2.09, 32.73], [-7.71, 3.4, 31.27], [-0.0, 0.68, 31.34], [-3.86, 0.68, 31.34], [-3.88, 3.4, 31.27], [-1.93, 2.04, 29.92], [-5.79, 2.01, 29.91], [-3.86, 4.71, 29.92], [-7.72, 4.71, 29.92], [-1.93, 4.8, 29.93], [-5.79, 4.82, 29.9], [-3.86, 0.76, 28.53], [-3.84, 3.54, 28.41], [-0.02, 3.54, 28.41], [-7.72, 0.76, 28.53], [-5.79, 4.8, 27.05], [-1.93, 4.82, 27.13], [-7.74, 1.93, 27.14], [-3.84, 1.92, 27.14], [-5.79, 2.14, 27.18], [-1.93, 2.17, 27.17], [-0.06, 0.71, 25.77], [-3.8, 0.72, 25.77]], "largest_force_eV_per_A": 0.021}, "notes_on_the_results": {"warnings": ["The slab of BaSrTi₂O₆ carries a field, by which its levels are put 0.13 eV higher at the interface than in its middle. The values are less sure for that.", "In the slab of BaSrTi₂O₆, the elements' potentials have shifted from the bulk's by amounts that differ by 0.33 eV, and their mean places its edges.", "BaSrTi₂O₆'s bare levels, and so the dipole, are those of its partly filled plane, and may be far from a real surface's. So may the line-up, where the crystals hardly bond.", "In r²SCAN's narrower gaps the two crystals' bands overlap, so charge that passes between them may make the offsets too small.", "The joined cell has rearranged, moving an atom of O in BaSrTi₂O₆ by 2.7 Å, and another search could end elsewhere.", "Alone, the slab of BaSrTi₂O₆ has rearranged, moving an atom of O by 2.6 Å, much as in the joined cell. Its bare levels are that slab's, and the work is measured against it."]}, "run_times": ["structure search with the learned potential PET-MAD and D3 (110 atoms): 304 s on 16 vCPUs (AMD EPYC).", "r²SCAN+rVV10 potentials and edges of a bulk crystal in our DFT code, 2 runs (2 to 10 atoms): 10 to 12 s each on 16 vCPUs (AMD EPYC).", "HSE06 band edges of a bulk crystal in our DFT code, 2 runs (2 to 10 atoms): 4 to 11 s each on 16 vCPUs (AMD EPYC).", "r²SCAN+rVV10 relaxation of a slab in our DFT code, 3 runs (40 to 110 atoms): 36 to 143 s each on 16 vCPUs (AMD EPYC).", "r²SCAN+rVV10 single point of a slab in our DFT code, 3 runs (40 to 110 atoms): 13 to 91 s each on 16 vCPUs (AMD EPYC)."]}